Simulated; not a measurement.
{"material": "amorphous Si₆₇La₃₃ oxynitride with 20% N", "family": "silicate, aluminate and oxynitride glasses", "design": {"Al": 0, "Mg": 0, "Sr": 0, "La": 33, "Y": 0, "Sc": 0, "Ta": 0, "Ti": 0, "nitrogen": 20}, "nominal_atomic_percent": {"Si": 25.11, "La": 12.37, "O": 50.02, "N": 12.5}, "method": "One small cell of this glass, which a learned potential quenched from the melt. r²SCAN in the DFT code relaxed the atoms without spin, in a cell whose volume the potential had set, and HSE06 was run on the result. A gap lies between a cell's highest filled and lowest empty levels at Γ, so tail and defect states count. The formation energy is from the elements' crystals and O₂ and N₂ molecules, with no correction. The quench is many orders of magnitude faster than any real melt's, and the glass has no hydrogen or pores, so a deposited film may be denser or lighter. This composition may crystallise, unmix or lose nitrogen when it is really melted.", "check_against_measurements": "None of these values has been checked against measurements.", "atoms_in_the_cell": {"La": 10, "N": 10, "O": 40, "Si": 20}, "shows_crystalline_order": false, "formation_energy_ev_per_atom": -2.806, "r2scan_gap_ev": 3.562, "hse06_gap_ev": 4.793, "relaxation": {"converged": true, "steps": 7, "energy_change_ev": -0.1, "largest_force_left_ev_per_angstrom": 0.05}, "structure_from_the_learned_potential": {"cubic_cell_side_angstrom": 10.419, "positions_angstrom": {"La": [[5.072, 6.032, 4.688], [1.376, 8.373, 3.995], [2.371, 9.727, 0.732], [6.653, 6.06, 8.34], [0.153, 6.885, 8.911], [1.034, 3.266, 0.094], [1.928, 0.815, 6.857], [8.065, 8.342, 2.293], [8.018, 2.118, 2.485], [1.554, 4.005, 4.29]], "N": [[5.5, 9.284, 2.023], [5.517, 2.703, 6.007], [6.936, 1.693, 0.378], [9.358, 8.355, 4.826], [4.196, 3.778, 3.79], [2.629, 6.894, 8.038], [4.382, 9.915, 9.799], [5.963, 3.628, 8.825], [7.203, 3.985, 3.922], [2.599, 7.393, 0.983]], "O": [[9.926, 2.593, 3.908], [6.91, 4.348, 0.837], [4.722, 3.079, 0.986], [5.272, 7.389, 0.106], [1.461, 4.597, 8.662], [4.368, 5.57, 1.932], [8.758, 6.918, 7.25], [8.507, 5.904, 9.912], [1.907, 8.955, 6.255], [0.332, 0.746, 0.819], [2.356, 3.646, 1.959], [9.219, 5.653, 4.819], [0.94, 1.39, 8.876], [8.664, 5.707, 2.196], [8.21, 10.34, 3.524], [2.971, 1.94, 5.18], [4.632, 9.966, 6.971], [8.285, 2.777, 6.103], [0.188, 8.08, 1.842], [6.477, 0.554, 8.387], [9.596, 0.539, 5.692], [7.047, 6.77, 3.722], [3.023, 9.893, 3.056], [0.578, 2.715, 6.196], [0.601, 9.245, 9.402], [6.673, 5.008, 6.312], [5.737, 7.565, 6.664], [0.653, 6.731, 6.197], [3.802, 4.364, 7.39], [4.978, 8.96, 4.595], [7.164, 9.728, 5.903], [7.087, 9.35, 10.351], [0.516, 5.702, 0.536], [8.896, 0.439, 9.241], [4.075, 1.74, 8.132], [2.965, 6.815, 5.217], [5.094, 1.081, 3.757], [3.765, 5.357, 9.856], [9.315, 3.532, 0.864], [1.313, 6.129, 3.114]], "Si": [[4.882, 0.298, 8.41], [6.09, 3.135, 0.019], [5.678, 9.056, 6.078], [3.961, 3.952, 2.133], [2.195, 7.367, 6.541], [3.961, 6.484, 0.618], [9.665, 2.192, 5.478], [5.476, 9.06, 0.377], [8.458, 4.901, 0.762], [4.659, 9.951, 3.299], [9.467, 6.974, 5.798], [6.962, 3.584, 5.576], [0.007, 0.318, 9.689], [8.018, 5.439, 3.709], [7.361, 0.49, 9.74], [2.904, 5.297, 8.441], [8.56, 9.824, 5.055], [1.14, 6.717, 1.602], [4.921, 3.124, 7.615], [4.457, 2.341, 4.665]]}}, "structure_relaxed_by_dft": {"cubic_cell_side_angstrom": 10.419, "positions_angstrom": {"La": [[5.069, 6.018, 4.702], [1.395, 8.382, 3.963], [2.38, 9.705, 0.692], [6.639, 6.096, 8.352], [0.162, 6.847, 8.917], [1.021, 3.256, 0.089], [1.93, 0.823, 6.862], [8.1, 8.33, 2.315], [7.985, 2.115, 2.481], [1.565, 3.996, 4.31]], "N": [[5.515, 9.348, 2.007], [5.514, 2.737, 6.003], [6.939, 1.69, 0.36], [9.36, 8.359, 4.836], [4.178, 3.779, 3.78], [2.637, 6.907, 8.026], [4.417, 9.946, 9.772], [5.947, 3.632, 8.824], [7.196, 3.978, 3.955], [2.575, 7.37, 0.987]], "O": [[9.909, 2.604, 3.936], [6.895, 4.338, 0.836], [4.713, 3.067, 0.974], [5.263, 7.424, 0.12], [1.499, 4.596, 8.679], [4.361, 5.565, 1.914], [8.736, 6.921, 7.275], [8.482, 5.932, 9.953], [1.917, 8.959, 6.232], [0.295, 0.688, 0.847], [2.351, 3.644, 1.941], [9.199, 5.66, 4.845], [1.018, 1.313, 8.935], [8.665, 5.663, 2.215], [8.225, 10.343, 3.526], [2.977, 1.965, 5.201], [4.651, 9.982, 6.939], [8.282, 2.766, 6.131], [0.158, 8.029, 1.842], [6.501, 0.589, 8.341], [9.609, 0.545, 5.694], [7.058, 6.768, 3.73], [3.02, 9.92, 3.043], [0.579, 2.704, 6.233], [0.561, 9.192, 9.432], [6.704, 5.03, 6.336], [5.727, 7.564, 6.628], [0.627, 6.738, 6.247], [3.805, 4.374, 7.371], [4.975, 8.966, 4.575], [7.165, 9.732, 5.89], [7.099, 9.36, 10.316], [0.502, 5.655, 0.543], [8.917, 0.469, 9.226], [4.062, 1.74, 8.108], [2.928, 6.791, 5.202], [5.091, 1.099, 3.765], [3.801, 5.378, 9.832], [9.291, 3.513, 0.844], [1.311, 6.099, 3.115]], "Si": [[4.91, 0.312, 8.376], [6.088, 3.127, 0.011], [5.684, 9.058, 6.049], [3.955, 3.95, 2.118], [2.186, 7.371, 6.53], [3.962, 6.492, 0.607], [9.664, 2.202, 5.5], [5.497, 9.098, 0.366], [8.44, 4.888, 0.768], [4.654, 9.974, 3.29], [9.449, 6.975, 5.821], [6.977, 3.597, 5.613], [0.012, 0.28, 9.716], [8.015, 5.427, 3.725], [7.378, 0.51, 9.702], [2.924, 5.316, 8.428], [8.569, 9.832, 5.059], [1.121, 6.678, 1.606], [4.915, 3.129, 7.609], [4.458, 2.355, 4.667]]}}, "run_times": ["a learned potential's quench at 7 K/ps in LAMMPS, 4 melts to a run, 4 runs (398 to 400 atoms): 3,333 to 3,548 s each on 4 vCPUs (AMD EPYC).", "a learned potential's quench of 6 small cells in LAMMPS (80 atoms): 241 s on 4 vCPUs (AMD EPYC).", "r²SCAN relaxation, 6 runs (80 atoms): 29 to 92 s each on 16 vCPUs (AMD EPYC, Intel Xeon).", "r²SCAN single point, 6 runs (80 atoms): 7 to 10 s each on 16 vCPUs (AMD EPYC).", "HSE06 single point, 6 runs (80 atoms): 14 to 22 s each on 16 vCPUs (AMD EPYC)."]}